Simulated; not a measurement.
{"material": "amorphous Si₅₃Mg₄₇ oxide", "family": "silicate, aluminate and oxynitride glasses", "design": {"Al": 0, "Mg": 47, "Sr": 0, "La": 0, "Y": 0, "Sc": 0, "Ta": 0, "Ti": 0, "nitrogen": 0}, "nominal_atomic_percent": {"Si": 20.95, "Mg": 18.58, "O": 60.47}, "method": "One small cell of this glass, which a learned potential quenched from the melt. r²SCAN in the DFT code relaxed the atoms without spin, in a cell whose volume the potential had set, and HSE06 was run on the result. A gap lies between a cell's highest filled and lowest empty levels at Γ, so tail and defect states count. The formation energy is from the elements' crystals and O₂ and N₂ molecules, with no correction. The quench is many orders of magnitude faster than any real melt's, and the glass has no hydrogen or pores, so a deposited film may be denser or lighter. This composition may crystallise or unmix when it is really melted.", "check_against_measurements": "None of these values has been checked against measurements.", "atoms_in_the_cell": {"Mg": 15, "O": 49, "Si": 17}, "shows_crystalline_order": false, "formation_energy_ev_per_atom": -2.909, "r2scan_gap_ev": 4.451, "hse06_gap_ev": 5.551, "relaxation": {"converged": true, "steps": 6, "energy_change_ev": -0.078, "largest_force_left_ev_per_angstrom": 0.016}, "structure_from_the_learned_potential": {"cubic_cell_side_angstrom": 10.147, "positions_angstrom": {"Mg": [[0.504, 5.171, 5.176], [0.946, 2.075, 3.514], [6.355, 4.414, 3.955], [3.218, 7.162, 5.253], [2.092, 9.373, 0.669], [6.531, 3.894, 6.689], [9.467, 5.31, 8.146], [4.459, 6.628, 1.715], [3.235, 2.078, 1.568], [1.464, 7.057, 2.462], [5.076, 1.392, 4.053], [3.266, 3.231, 5.427], [9.644, 9.134, 4.649], [0.544, 7.934, 7.474], [6.16, 8.649, 4.016]], "O": [[1.928, 1.649, 5.248], [4.807, 5.218, 3.131], [9.38, 2.035, 10.064], [8.38, 7.297, 0.999], [6.828, 3.328, 0.609], [5.153, 1.932, 2.154], [0.468, 9.585, 6.294], [2.082, 8.939, 8.999], [0.629, 8.21, 1.185], [9.672, 4.401, 1.233], [3.024, 10.099, 6.888], [7.359, 0.839, 0.988], [3.075, 3.264, 7.544], [5.557, 2.128, 7.642], [5.248, 3.162, 5.161], [3.39, 8.259, 1.763], [1.25, 2.42, 1.528], [9.499, 6.503, 6.41], [1.027, 1.624, 7.681], [0.018, 6.16, 3.378], [9.882, 7.046, 9.032], [6.808, 0.355, 4.061], [6.147, 7.485, 2.421], [2.974, 3.17, 3.341], [2.097, 8.273, 3.972], [0.637, 4.223, 6.906], [7.767, 5.31, 2.666], [7.473, 2.598, 3.131], [6.264, 5.831, 0.485], [3.75, 2.007, 9.803], [2.63, 5.262, 4.76], [7.272, 5.328, 5.518], [2.65, 5.586, 2.0], [0.976, 3.761, 9.323], [8.018, 7.969, 4.794], [9.11, 9.48, 9.834], [9.416, 0.885, 4.067], [2.409, 7.472, 6.956], [4.397, 9.707, 3.871], [7.085, 7.404, 7.193], [7.714, 0.95, 8.439], [4.658, 8.354, 8.111], [6.211, 9.852, 6.669], [7.596, 4.566, 8.472], [5.076, 4.223, 8.929], [7.605, 1.92, 5.949], [2.383, 0.362, 2.328], [5.093, 7.703, 5.546], [9.854, 3.734, 3.876]], "Si": [[0.266, 3.118, 0.52], [6.777, 1.104, 7.166], [7.187, 6.535, 1.695], [3.247, 4.768, 3.268], [8.415, 0.773, 9.887], [9.399, 4.856, 2.791], [4.326, 2.795, 8.582], [3.102, 9.243, 3.072], [6.515, 4.497, 9.682], [3.084, 8.711, 7.784], [1.41, 3.187, 7.846], [1.575, 0.637, 6.468], [7.945, 6.776, 5.903], [5.749, 8.291, 6.896], [9.57, 7.978, 0.165], [6.66, 2.136, 1.695], [7.935, 1.444, 4.311]]}}, "structure_relaxed_by_dft": {"cubic_cell_side_angstrom": 10.147, "positions_angstrom": {"Mg": [[0.523, 5.179, 5.164], [0.955, 2.1, 3.521], [6.344, 4.421, 3.96], [3.229, 7.147, 5.216], [2.105, 9.368, 0.611], [6.544, 3.857, 6.666], [9.471, 5.31, 8.14], [4.449, 6.599, 1.69], [3.238, 2.057, 1.578], [1.481, 7.051, 2.414], [5.055, 1.389, 4.057], [3.267, 3.244, 5.435], [9.618, 9.15, 4.66], [0.541, 7.959, 7.491], [6.147, 8.655, 4.001]], "O": [[1.903, 1.68, 5.271], [4.798, 5.2, 3.127], [9.409, 2.033, 10.115], [8.377, 7.331, 1.033], [6.829, 3.316, 0.637], [5.155, 1.904, 2.159], [0.466, 9.601, 6.287], [2.046, 8.917, 8.941], [0.633, 8.225, 1.163], [9.67, 4.425, 1.225], [3.021, 10.089, 6.857], [7.39, 0.835, 1.04], [3.081, 3.276, 7.548], [5.539, 2.127, 7.651], [5.245, 3.17, 5.17], [3.388, 8.242, 1.71], [1.277, 2.49, 1.551], [9.495, 6.497, 6.405], [1.065, 1.613, 7.727], [0.041, 6.179, 3.365], [9.851, 7.055, 9.029], [6.802, 0.352, 4.087], [6.124, 7.467, 2.422], [3.009, 3.142, 3.358], [2.131, 8.251, 3.924], [0.646, 4.207, 6.897], [7.783, 5.335, 2.684], [7.436, 2.612, 3.18], [6.29, 5.823, 0.479], [3.723, 1.989, 9.798], [2.628, 5.242, 4.739], [7.263, 5.325, 5.525], [2.639, 5.555, 1.99], [0.978, 3.779, 9.325], [8.012, 7.957, 4.789], [9.113, 9.492, 9.809], [9.406, 0.906, 4.081], [2.392, 7.476, 6.901], [4.387, 9.705, 3.835], [7.082, 7.383, 7.204], [7.697, 1.01, 8.488], [4.635, 8.332, 8.092], [6.245, 9.838, 6.708], [7.603, 4.529, 8.48], [5.077, 4.21, 8.964], [7.59, 1.932, 5.979], [2.37, 0.337, 2.291], [5.106, 7.725, 5.537], [9.874, 3.762, 3.863]], "Si": [[0.287, 3.15, 0.534], [6.767, 1.111, 7.202], [7.187, 6.538, 1.7], [3.244, 4.743, 3.249], [8.417, 0.79, 9.917], [9.417, 4.883, 2.785], [4.315, 2.792, 8.598], [3.114, 9.227, 3.018], [6.529, 4.474, 9.694], [3.069, 8.696, 7.743], [1.414, 3.186, 7.862], [1.575, 0.645, 6.478], [7.942, 6.77, 5.904], [5.753, 8.278, 6.904], [9.559, 7.993, 0.162], [6.662, 2.125, 1.726], [7.916, 1.449, 4.333]]}}, "run_times": ["a learned potential's quench at 7 K/ps in LAMMPS, 4 melts to a run, 4 runs (400 to 402 atoms): 4,731 to 4,855 s each on 4 vCPUs (AMD EPYC).", "a learned potential's quench of 6 small cells in LAMMPS (81 atoms): 302 s on 4 vCPUs (AMD EPYC).", "r²SCAN relaxation, 6 runs (81 atoms): 20 to 40 s each on 16 vCPUs (AMD EPYC, Intel Xeon).", "r²SCAN single point, 6 runs (81 atoms): 5 to 10 s each on 16 vCPUs (AMD EPYC, Intel Xeon).", "HSE06 single point, 6 runs (81 atoms): 14 to 34 s each on 16 vCPUs (AMD EPYC, Intel Xeon)."]}